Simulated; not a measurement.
{"formula": "HfNb15", "space_group": "Pm-3m", "property": "Bader charges", "method": {"name": "r²SCAN, with Bader's analysis of the density", "program": "our DFT code", "known_error": "In our tests on over 100 crystals, our DFT code's and VASP's mean charges of an element differed by 0.01 e in the median, and by about 0.3 e at most, in perchlorates, where our DFT code's match a calculation with all the electrons."}, "notes": ["Sites are numbered by element in the order of the structure's list, and are given only where an element's atoms differ by 0.05 e or more.", "A Bader charge is not an oxidation state: in a salt it's usually smaller, and in an alloy it also counts how the atoms share the space.", "Our own script averages the atoms' charges, and gives any maximum of the density on a bond between two like atoms of a non-metal or metalloid to those atoms.", "Electrons between the atoms, as in an electride, count as an atom's unless the density has a maximum there.", "The values leave out spin–orbit coupling."], "values": {"mean_charges_e": {"Hf": 0.68, "Nb": -0.05}, "charges_of_unlike_sites_e": {"Nb1": 0.01, "Nb2": 0.0, "Nb3": -0.05, "Nb4": -0.07}, "mean_basin_volumes_Å3": {"Hf": 16.6, "Nb": 18.4}}, "structure": {"cell": {"a": 6.636}, "sites": [["Hf", "1a", 0, 0, 0], ["Nb", "1b", 0.5, 0.5, 0.5], ["Nb", "3c", 0, 0.5, 0.5], ["Nb", "3d", 0.5, 0, 0], ["Nb", "8g", 0.2536, 0.2536, 0.2536]], "relaxed_in": "r²SCAN", "starting_structure": "a guess, made by putting other elements into another crystal's structure, and relaxing or resizing it with learned potentials"}, "ground_state": {"method": "r²SCAN", "program": "our DFT code", "energy_above_hull_meV_per_atom": 20, "magnetic_order": "none"}, "run_times": {"this_property": ["Our DFT code, r²SCAN single point with Bader charges (16 atoms, 686 k-points): 63 s on 4 vCPUs (AMD EPYC)."]}}